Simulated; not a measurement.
{"formula": "SrRu4P12", "space_group": "Im-3", "property": "Bader charges", "method": {"name": "r²SCAN, with Bader's analysis of the density", "program": "our DFT code", "known_error": "In our tests on over 100 crystals, our DFT code's and VASP's mean charges of an element differed by 0.01 e in the median, and by about 0.3 e at most, in perchlorates, where our DFT code's match a calculation with all the electrons."}, "notes": ["A Bader charge is not an oxidation state: in a salt it's usually smaller, and in an alloy it also counts how the atoms share the space.", "Our own script averages the atoms' charges, and gives any maximum of the density on a bond between two like atoms of a non-metal or metalloid to those atoms.", "Electrons between the atoms, as in an electride, count as an atom's unless the density has a maximum there."], "structure": {"cell": {"a": 8.087}, "sites": [["Sr", "2a", 0, 0, 0], ["Ru", "8c", 0.25, 0.25, 0.25], ["P", "24g", 0, 0.1435, 0.3598]], "relaxed_in": "r²SCAN", "starting_structure": "a guess, made by putting other elements into another crystal's structure, and relaxing or resizing it with learned potentials"}, "values": {"mean_charges_e": {"Sr": 1.44, "Ru": 0.06, "P": -0.14}, "mean_basin_volumes_Å3": {"Sr": 16.1, "Ru": 15.3, "P": 15.6}}, "ground_state": {"method": "r²SCAN", "program": "our DFT code", "energy_above_hull_meV_per_atom": 15, "magnetic_order": "none"}, "run_times": {"this_property": ["Our DFT code, r²SCAN single point with Bader charges (17 atoms, 7×7×7 k-mesh): 30 s on 4 vCPUs (AMD EPYC)."]}}